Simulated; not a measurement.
{"series": "One layer of ZrS₂ on one polar layer", "what_changes": "the polar layer, and with it that layer's strain", "about": "These values are gathered from the members' own records, and the series may have further members that aren't given here. A pair of members is compared in the methods that have both. The methods disagree on it if two put it in opposite orders, each by more than any stated margin, and it's otherwise too close to tell if one is within that margin. Signs are counted likewise. A percentage is null where the mean size is within the margin. Agreement between methods doesn't show that they're right.", "quantities": [{"quantity": "the change in energy as the polar layer's dipole turns towards the semiconductor, in meV/Å²", "methods_and_checks": ["Plane-wave PAW DFT in VASP, for free-standing layers with static nuclei, each in its method's own structure. Any values in HSE06 or the RPA are instead single points on the r²SCAN+rVV10 structures. Each layer's type of structure is assumed, and it may never have been made in that form. These junctions weren't checked against measurements."], "members": [{"member": "CuBiP₂S₆, strained by +1.89%", "note": "Its own record lists a doubt.", "r²SCAN+rVV10": -1.63, "rev-vdW-DF2": -1.16, "optB86b-vdW": -1.16, "HSE06-D3(BJ)": -3.14}, {"member": "CuGaP₂Se₆, strained by +0.81%", "note": "Its own record lists a doubt.", "r²SCAN+rVV10": -1.19, "rev-vdW-DF2": -0.75, "optB86b-vdW": -0.78, "HSE06-D3(BJ)": -2.88}, {"member": "CuInP₂Se₆, strained by −0.74%", "note": "In rev-vdW-DF2, rev-vdW-DF2 with spin–orbit coupling and optB86b-vdW a gap is under 0.15 eV, or closed. So small a gap is rough, since the k-mesh and the smearing can move it by a few hundredths of an eV or more. Its own record lists a doubt.", "r²SCAN+rVV10": -0.78, "rev-vdW-DF2": -0.39, "optB86b-vdW": -0.44, "HSE06-D3(BJ)": -2.2}, {"member": "α-In₂Se₃-type Al₂Se₃, strained by −1.9%", "note": "In r²SCAN+rVV10, rev-vdW-DF2, rev-vdW-DF2 with spin–orbit coupling and optB86b-vdW a gap is under 0.15 eV, or closed. So small a gap is rough, since the k-mesh and the smearing can move it by a few hundredths of an eV or more. Its own record lists a doubt.", "r²SCAN+rVV10": -0.17, "rev-vdW-DF2": -1.08, "optB86b-vdW": -1.23}, {"note": "In r²SCAN+rVV10, rev-vdW-DF2, rev-vdW-DF2 with spin–orbit coupling and optB86b-vdW a gap is under 0.15 eV, or closed. So small a gap is rough, since the k-mesh and the smearing can move it by a few hundredths of an eV or more. Its own record lists a doubt.", "r²SCAN+rVV10": 0.12, "rev-vdW-DF2": -0.79, "optB86b-vdW": -0.91}, {"note": "In rev-vdW-DF2 with spin–orbit coupling, r²SCAN+rVV10, rev-vdW-DF2 and optB86b-vdW a gap is under 0.15 eV, or closed. So small a gap is rough, since the k-mesh and the smearing can move it by a few hundredths of an eV or more. Its own record lists a doubt.", "r²SCAN+rVV10": 0.05, "rev-vdW-DF2": -0.44, "optB86b-vdW": -0.52}], "agreement": {"margin": 0.05, "all methods": {"on_each_member's_sign": {"agree": 4, "disagree": 1, "too_close_to_tell": 1}, "on_each_pair's_order": {"agree": 8, "disagree": 7}}, "rev-vdW-DF2 against r²SCAN+rVV10": {"on_each_member's_sign": {"agree": 4, "disagree": 1, "too_close_to_tell": 1}, "on_each_pair's_order": {"agree": 9, "disagree": 4, "too_close_to_tell": 2}, "mean_difference": -0.168, "mean_absolute_difference_as_percent_of_the_mean_size": 91.6, "mean_absolute_difference_in_changes_between_members_as_percent_of_their_mean_size": 90.4}, "optB86b-vdW against r²SCAN+rVV10": {"on_each_member's_sign": {"agree": 4, "disagree": 1, "too_close_to_tell": 1}, "on_each_pair's_order": {"agree": 8, "disagree": 7}, "mean_difference": -0.24, "mean_absolute_difference_as_percent_of_the_mean_size": 98.5, "mean_absolute_difference_in_changes_between_members_as_percent_of_their_mean_size": 98.5}, "HSE06-D3(BJ) against r²SCAN+rVV10": {"on_each_member's_sign": {"agree": 3, "disagree": 0}, "on_each_pair's_order": {"agree": 3, "disagree": 0}, "mean_difference": -1.54, "mean_absolute_difference_as_percent_of_the_mean_size": 128.3, "mean_absolute_difference_in_changes_between_members_as_percent_of_their_mean_size": 31.8}}}, {"quantity": "the change in the potential's step as the polar layer's dipole turns towards the semiconductor, in V", "methods_and_checks": ["Plane-wave PAW DFT in VASP, for free-standing layers with static nuclei, each in its method's own structure. Any values in HSE06 or the RPA are instead single points on the r²SCAN+rVV10 structures. Each layer's type of structure is assumed, and it may never have been made in that form. These junctions weren't checked against measurements."], "members": [{"member": "CuBiP₂S₆, strained by +1.89%", "note": "Its own record lists a doubt.", "r²SCAN+rVV10": 0.641, "rev-vdW-DF2": 0.613, "optB86b-vdW": 0.609, "HSE06-D3(BJ)": 0.667}, {"member": "CuGaP₂Se₆, strained by +0.81%", "note": "Its own record lists a doubt.", "r²SCAN+rVV10": 0.668, "rev-vdW-DF2": 0.556, "optB86b-vdW": 0.561, "HSE06-D3(BJ)": 0.668}, {"member": "CuInP₂Se₆, strained by −0.74%", "note": "In rev-vdW-DF2, rev-vdW-DF2 with spin–orbit coupling and optB86b-vdW a gap is under 0.15 eV, or closed. So small a gap is rough, since the k-mesh and the smearing can move it by a few hundredths of an eV or more. Its own record lists a doubt.", "r²SCAN+rVV10": 0.702, "rev-vdW-DF2": 0.59, "optB86b-vdW": 0.585, "HSE06-D3(BJ)": 0.707}, {"member": "α-In₂Se₃-type Al₂Se₃, strained by −1.9%", "note": "In r²SCAN+rVV10, rev-vdW-DF2, rev-vdW-DF2 with spin–orbit coupling and optB86b-vdW a gap is under 0.15 eV, or closed. So small a gap is rough, since the k-mesh and the smearing can move it by a few hundredths of an eV or more. Its own record lists a doubt.", "r²SCAN+rVV10": 3.459, "rev-vdW-DF2": 2.782, "optB86b-vdW": 2.782}, {"note": "In r²SCAN+rVV10, rev-vdW-DF2, rev-vdW-DF2 with spin–orbit coupling and optB86b-vdW a gap is under 0.15 eV, or closed. So small a gap is rough, since the k-mesh and the smearing can move it by a few hundredths of an eV or more. Its own record lists a doubt.", "r²SCAN+rVV10": 2.238, "rev-vdW-DF2": 1.607, "optB86b-vdW": 1.623}, {"note": "In rev-vdW-DF2 with spin–orbit coupling, r²SCAN+rVV10, rev-vdW-DF2 and optB86b-vdW a gap is under 0.15 eV, or closed. So small a gap is rough, since the k-mesh and the smearing can move it by a few hundredths of an eV or more. Its own record lists a doubt.", "r²SCAN+rVV10": 1.554, "rev-vdW-DF2": 1.109, "optB86b-vdW": 1.119}], "agreement": {"margin": 0.01, "all methods": {"on_each_member's_sign": {"agree": 6, "disagree": 0}, "on_each_pair's_order": {"agree": 13, "disagree": 2}}, "rev-vdW-DF2 against r²SCAN+rVV10": {"on_each_member's_sign": {"agree": 6, "disagree": 0}, "on_each_pair's_order": {"agree": 13, "disagree": 2}, "mean_difference": -0.334, "mean_absolute_difference_as_percent_of_the_mean_size": 21.6, "mean_absolute_difference_in_changes_between_members_as_percent_of_their_mean_size": 26.1}, "optB86b-vdW against r²SCAN+rVV10": {"on_each_member's_sign": {"agree": 6, "disagree": 0}, "on_each_pair's_order": {"agree": 13, "disagree": 2}, "mean_absolute_difference_as_percent_of_the_mean_size": 21.4, "mean_absolute_difference_in_changes_between_members_as_percent_of_their_mean_size": 25.8}, "HSE06-D3(BJ) against r²SCAN+rVV10": {"on_each_member's_sign": {"agree": 3, "disagree": 0}, "on_each_pair's_order": {"agree": 2, "disagree": 0, "too_close_to_tell": 1}, "mean_difference": 0.0103, "mean_absolute_difference_as_percent_of_the_mean_size": 1.5, "mean_absolute_difference_in_changes_between_members_as_percent_of_their_mean_size": 42.6}}}, {"quantity": "the rise of the mean electrostatic potential at the semiconductor's atoms against the polar layer's as the polar layer's dipole turns towards the semiconductor, in V", "methods_and_checks": ["Plane-wave PAW DFT in VASP, for free-standing layers with static nuclei, each in its method's own structure. Any values in HSE06 or the RPA are instead single points on the r²SCAN+rVV10 structures. Each layer's type of structure is assumed, and it may never have been made in that form. These junctions weren't checked against measurements."], "members": [{"member": "CuBiP₂S₆, strained by +1.89%", "note": "Its own record lists a doubt.", "r²SCAN+rVV10": 0.367, "rev-vdW-DF2": 0.35, "optB86b-vdW": 0.345, "HSE06": 0.39}, {"member": "CuGaP₂Se₆, strained by +0.81%", "note": "Its own record lists a doubt.", "r²SCAN+rVV10": 0.32, "rev-vdW-DF2": 0.252, "rev-vdW-DF2 with spin–orbit coupling": 0.25, "optB86b-vdW": 0.255, "HSE06": 0.322}, {"member": "CuInP₂Se₆, strained by −0.74%", "note": "In rev-vdW-DF2, rev-vdW-DF2 with spin–orbit coupling and optB86b-vdW a gap is under 0.15 eV, or closed. So small a gap is rough, since the k-mesh and the smearing can move it by a few hundredths of an eV or more. Its own record lists a doubt.", "r²SCAN+rVV10": 0.332, "rev-vdW-DF2": 0.268, "rev-vdW-DF2 with spin–orbit coupling": 0.266, "optB86b-vdW": 0.266, "HSE06": 0.335}, {"member": "α-In₂Se₃-type Al₂Se₃, strained by −1.9%", "note": "In r²SCAN+rVV10, rev-vdW-DF2, rev-vdW-DF2 with spin–orbit coupling and optB86b-vdW a gap is under 0.15 eV, or closed. So small a gap is rough, since the k-mesh and the smearing can move it by a few hundredths of an eV or more. Its own record lists a doubt.", "r²SCAN+rVV10": 1.483, "rev-vdW-DF2": 1.02, "rev-vdW-DF2 with spin–orbit coupling": 0.989, "optB86b-vdW": 1.011}, {"note": "In r²SCAN+rVV10, rev-vdW-DF2, rev-vdW-DF2 with spin–orbit coupling and optB86b-vdW a gap is under 0.15 eV, or closed. So small a gap is rough, since the k-mesh and the smearing can move it by a few hundredths of an eV or more. Its own record lists a doubt.", "r²SCAN+rVV10": 0.907, "rev-vdW-DF2": 0.46, "rev-vdW-DF2 with spin–orbit coupling": 0.44, "optB86b-vdW": 0.463}, {"note": "In rev-vdW-DF2 with spin–orbit coupling, r²SCAN+rVV10, rev-vdW-DF2 and optB86b-vdW a gap is under 0.15 eV, or closed. So small a gap is rough, since the k-mesh and the smearing can move it by a few hundredths of an eV or more. Its own record lists a doubt.", "r²SCAN+rVV10": 0.55, "rev-vdW-DF2": 0.277, "optB86b-vdW": 0.279}], "agreement": {"margin": 0.01, "all methods": {"on_each_member's_sign": {"agree": 6, "disagree": 0}, "on_each_pair's_order": {"agree": 13, "disagree": 1, "too_close_to_tell": 1}}, "rev-vdW-DF2 against r²SCAN+rVV10": {"on_each_member's_sign": {"agree": 6, "disagree": 0}, "on_each_pair's_order": {"agree": 13, "disagree": 1, "too_close_to_tell": 1}, "mean_difference": -0.222, "mean_absolute_difference_as_percent_of_the_mean_size": 33.6, "mean_absolute_difference_in_changes_between_members_as_percent_of_their_mean_size": 46.4}, "optB86b-vdW against r²SCAN+rVV10": {"on_each_member's_sign": {"agree": 6, "disagree": 0}, "on_each_pair's_order": {"agree": 14, "disagree": 1}, "mean_difference": -0.223, "mean_absolute_difference_as_percent_of_the_mean_size": 33.8, "mean_absolute_difference_in_changes_between_members_as_percent_of_their_mean_size": 46.5}, "rev-vdW-DF2 with spin–orbit coupling against r²SCAN+rVV10": {"on_each_member's_sign": {"agree": 4, "disagree": 0}, "on_each_pair's_order": {"agree": 6, "disagree": 0}, "mean_difference": -0.274, "mean_absolute_difference_as_percent_of_the_mean_size": 36.1, "mean_absolute_difference_in_changes_between_members_as_percent_of_their_mean_size": 41.4}, "HSE06 against r²SCAN+rVV10": {"on_each_member's_sign": {"agree": 3, "disagree": 0}, "on_each_pair's_order": {"agree": 3, "disagree": 0}, "mean_difference": 0.00933, "mean_absolute_difference_as_percent_of_the_mean_size": 2.7, "mean_absolute_difference_in_changes_between_members_as_percent_of_their_mean_size": 44.7}}}, {"quantity": "the rise of the semiconductor's valence edge against the polar layer's as the polar layer's dipole turns towards the semiconductor, in eV", "methods_and_checks": ["Plane-wave PAW DFT in VASP, for free-standing layers with static nuclei, each in its method's own structure. Any values in HSE06 or the RPA are instead single points on the r²SCAN+rVV10 structures. Each layer's type of structure is assumed, and it may never have been made in that form. These junctions weren't checked against measurements."], "members": [{"member": "CuBiP₂S₆, strained by +1.89%", "note": "Its own record lists a doubt.", "r²SCAN+rVV10": -0.325, "rev-vdW-DF2": -0.313, "optB86b-vdW": -0.309, "HSE06": -0.382}, {"member": "CuGaP₂Se₆, strained by +0.81%", "note": "Its own record lists a doubt.", "r²SCAN+rVV10": -0.296, "rev-vdW-DF2": -0.235, "rev-vdW-DF2 with spin–orbit coupling": -0.235, "optB86b-vdW": -0.235, "HSE06": -0.311}, {"member": "CuInP₂Se₆, strained by −0.74%", "note": "In rev-vdW-DF2, rev-vdW-DF2 with spin–orbit coupling and optB86b-vdW a gap is under 0.15 eV, or closed. So small a gap is rough, since the k-mesh and the smearing can move it by a few hundredths of an eV or more. Its own record lists a doubt.", "r²SCAN+rVV10": -0.314, "rev-vdW-DF2": -0.257, "rev-vdW-DF2 with spin–orbit coupling": -0.256, "optB86b-vdW": -0.255, "HSE06": -0.325}, {"member": "α-In₂Se₃-type Al₂Se₃, strained by −1.9%", "note": "In r²SCAN+rVV10, rev-vdW-DF2, rev-vdW-DF2 with spin–orbit coupling and optB86b-vdW a gap is under 0.15 eV, or closed. So small a gap is rough, since the k-mesh and the smearing can move it by a few hundredths of an eV or more. Its own record lists a doubt.", "r²SCAN+rVV10": -1.46, "rev-vdW-DF2": -0.992, "rev-vdW-DF2 with spin–orbit coupling": -0.961, "optB86b-vdW": -0.984}, {"note": "In r²SCAN+rVV10, rev-vdW-DF2, rev-vdW-DF2 with spin–orbit coupling and optB86b-vdW a gap is under 0.15 eV, or closed. So small a gap is rough, since the k-mesh and the smearing can move it by a few hundredths of an eV or more. Its own record lists a doubt.", "r²SCAN+rVV10": -0.887, "rev-vdW-DF2": -0.434, "rev-vdW-DF2 with spin–orbit coupling": -0.407, "optB86b-vdW": -0.438}, {"note": "In rev-vdW-DF2 with spin–orbit coupling, r²SCAN+rVV10, rev-vdW-DF2 and optB86b-vdW a gap is under 0.15 eV, or closed. So small a gap is rough, since the k-mesh and the smearing can move it by a few hundredths of an eV or more. Its own record lists a doubt.", "r²SCAN+rVV10": -0.541}], "agreement": {"margin": 0.02, "all methods": {"on_each_member's_sign": {"agree": 5, "disagree": 0}, "on_each_pair's_order": {"agree": 8, "disagree": 0, "too_close_to_tell": 2}}, "rev-vdW-DF2 against r²SCAN+rVV10": {"on_each_member's_sign": {"agree": 5, "disagree": 0}, "on_each_pair's_order": {"agree": 8, "disagree": 0, "too_close_to_tell": 2}, "mean_difference": 0.21, "mean_absolute_difference_as_percent_of_the_mean_size": 32.0, "mean_absolute_difference_in_changes_between_members_as_percent_of_their_mean_size": 45.1}, "optB86b-vdW against r²SCAN+rVV10": {"on_each_member's_sign": {"agree": 5, "disagree": 0}, "on_each_pair's_order": {"agree": 8, "disagree": 0, "too_close_to_tell": 2}, "mean_difference": 0.212, "mean_absolute_difference_as_percent_of_the_mean_size": 32.3, "mean_absolute_difference_in_changes_between_members_as_percent_of_their_mean_size": 45.2}, "rev-vdW-DF2 with spin–orbit coupling against r²SCAN+rVV10": {"on_each_member's_sign": {"agree": 4, "disagree": 0}, "on_each_pair's_order": {"agree": 5, "disagree": 0, "too_close_to_tell": 1}, "mean_difference": 0.275, "mean_absolute_difference_as_percent_of_the_mean_size": 37.1, "mean_absolute_difference_in_changes_between_members_as_percent_of_their_mean_size": 42.9}, "HSE06 against r²SCAN+rVV10": {"on_each_member's_sign": {"agree": 3, "disagree": 0}, "on_each_pair's_order": {"agree": 1, "disagree": 0, "too_close_to_tell": 2}, "mean_difference": -0.0277, "mean_absolute_difference_as_percent_of_the_mean_size": 8.9, "mean_absolute_difference_in_changes_between_members_as_percent_of_their_mean_size": null}}}, {"quantity": "the rise of the semiconductor's conduction edge against the polar layer's as the polar layer's dipole turns towards the semiconductor, in eV", "methods_and_checks": ["Plane-wave PAW DFT in VASP, for free-standing layers with static nuclei, each in its method's own structure. Any values in HSE06 or the RPA are instead single points on the r²SCAN+rVV10 structures. Each layer's type of structure is assumed, and it may never have been made in that form. These junctions weren't checked against measurements."], "members": [{"member": "CuBiP₂S₆, strained by +1.89%", "note": "Its own record lists a doubt.", "r²SCAN+rVV10": -0.384}, {"member": "CuGaP₂Se₆, strained by +0.81%", "note": "Its own record lists a doubt.", "r²SCAN+rVV10": -0.332, "rev-vdW-DF2": -0.291, "rev-vdW-DF2 with spin–orbit coupling": -0.29, "optB86b-vdW": -0.289, "HSE06": -0.335}, {"member": "CuInP₂Se₆, strained by −0.74%", "note": "In rev-vdW-DF2, rev-vdW-DF2 with spin–orbit coupling and optB86b-vdW a gap is under 0.15 eV, or closed. So small a gap is rough, since the k-mesh and the smearing can move it by a few hundredths of an eV or more. Its own record lists a doubt.", "rev-vdW-DF2": -0.277, "rev-vdW-DF2 with spin–orbit coupling": -0.272, "optB86b-vdW": -0.273, "HSE06": -0.338}, {"member": "α-In₂Se₃-type Al₂Se₃, strained by −1.9%", "note": "In r²SCAN+rVV10, rev-vdW-DF2, rev-vdW-DF2 with spin–orbit coupling and optB86b-vdW a gap is under 0.15 eV, or closed. So small a gap is rough, since the k-mesh and the smearing can move it by a few hundredths of an eV or more. Its own record lists a doubt.", "r²SCAN+rVV10": -1.488, "rev-vdW-DF2": -1.045, "rev-vdW-DF2 with spin–orbit coupling": -1.018, "optB86b-vdW": -1.042}, {"note": "In r²SCAN+rVV10, rev-vdW-DF2, rev-vdW-DF2 with spin–orbit coupling and optB86b-vdW a gap is under 0.15 eV, or closed. So small a gap is rough, since the k-mesh and the smearing can move it by a few hundredths of an eV or more. Its own record lists a doubt.", "r²SCAN+rVV10": -0.871, "rev-vdW-DF2": -0.428, "rev-vdW-DF2 with spin–orbit coupling": -0.414, "optB86b-vdW": -0.435}, {"note": "In rev-vdW-DF2 with spin–orbit coupling, r²SCAN+rVV10, rev-vdW-DF2 and optB86b-vdW a gap is under 0.15 eV, or closed. So small a gap is rough, since the k-mesh and the smearing can move it by a few hundredths of an eV or more. Its own record lists a doubt.", "r²SCAN+rVV10": -0.558}]}, {"quantity": "the gap with the dipole towards the semiconductor, in eV", "methods_and_checks": ["Plane-wave PAW DFT in VASP, for free-standing layers with static nuclei, each in its method's own structure. Any values in HSE06 or the RPA are instead single points on the r²SCAN+rVV10 structures. Each layer's type of structure is assumed, and it may never have been made in that form. These junctions weren't checked against measurements."], "members": [{"member": "CuBiP₂S₆, strained by +1.89%", "note": "Its own record lists a doubt.", "r²SCAN+rVV10": 0.841, "rev-vdW-DF2": 0.658, "optB86b-vdW": 0.655, "HSE06": 1.381}, {"member": "CuGaP₂Se₆, strained by +0.81%", "note": "Its own record lists a doubt.", "r²SCAN+rVV10": 0.512, "HSE06": 1.056}, {"member": "CuInP₂Se₆, strained by −0.74%", "note": "In rev-vdW-DF2, rev-vdW-DF2 with spin–orbit coupling and optB86b-vdW a gap is under 0.15 eV, or closed. So small a gap is rough, since the k-mesh and the smearing can move it by a few hundredths of an eV or more. Its own record lists a doubt.", "r²SCAN+rVV10": 0.405, "HSE06": 0.976}, {"member": "α-In₂Se₃-type Al₂Se₃, strained by −1.9%", "note": "In r²SCAN+rVV10, rev-vdW-DF2, rev-vdW-DF2 with spin–orbit coupling and optB86b-vdW a gap is under 0.15 eV, or closed. So small a gap is rough, since the k-mesh and the smearing can move it by a few hundredths of an eV or more. Its own record lists a doubt.", "r²SCAN+rVV10": -0.038, "rev-vdW-DF2": -0.064, "rev-vdW-DF2 with spin–orbit coupling": -0.132, "optB86b-vdW": -0.065}, {"note": "In r²SCAN+rVV10, rev-vdW-DF2, rev-vdW-DF2 with spin–orbit coupling and optB86b-vdW a gap is under 0.15 eV, or closed. So small a gap is rough, since the k-mesh and the smearing can move it by a few hundredths of an eV or more. Its own record lists a doubt.", "r²SCAN+rVV10": -0.037, "rev-vdW-DF2 with spin–orbit coupling": -0.072}, {"note": "In rev-vdW-DF2 with spin–orbit coupling, r²SCAN+rVV10, rev-vdW-DF2 and optB86b-vdW a gap is under 0.15 eV, or closed. So small a gap is rough, since the k-mesh and the smearing can move it by a few hundredths of an eV or more. Its own record lists a doubt.", "r²SCAN+rVV10": -0.049}]}, {"quantity": "the gap with the dipole away from the semiconductor, in eV", "methods_and_checks": ["Plane-wave PAW DFT in VASP, for free-standing layers with static nuclei, each in its method's own structure. Any values in HSE06 or the RPA are instead single points on the r²SCAN+rVV10 structures. Each layer's type of structure is assumed, and it may never have been made in that form. These junctions weren't checked against measurements."], "members": [{"member": "CuBiP₂S₆, strained by +1.89%", "note": "Its own record lists a doubt.", "r²SCAN+rVV10": 1.176, "rev-vdW-DF2": 0.983, "optB86b-vdW": 0.976, "HSE06": 1.762}, {"member": "CuGaP₂Se₆, strained by +0.81%", "note": "Its own record lists a doubt.", "r²SCAN+rVV10": 0.809, "rev-vdW-DF2": 0.488, "rev-vdW-DF2 with spin–orbit coupling": 0.425, "optB86b-vdW": 0.471, "HSE06": 1.369}, {"member": "CuInP₂Se₆, strained by −0.74%", "note": "In rev-vdW-DF2, rev-vdW-DF2 with spin–orbit coupling and optB86b-vdW a gap is under 0.15 eV, or closed. So small a gap is rough, since the k-mesh and the smearing can move it by a few hundredths of an eV or more. Its own record lists a doubt.", "r²SCAN+rVV10": 0.716, "HSE06": 1.297}, {"member": "α-In₂Se₃-type Al₂Se₃, strained by −1.9%", "note": "In r²SCAN+rVV10, rev-vdW-DF2, rev-vdW-DF2 with spin–orbit coupling and optB86b-vdW a gap is under 0.15 eV, or closed. So small a gap is rough, since the k-mesh and the smearing can move it by a few hundredths of an eV or more. Its own record lists a doubt.", "r²SCAN+rVV10": 1.434, "rev-vdW-DF2": 0.938, "rev-vdW-DF2 with spin–orbit coupling": 0.834, "optB86b-vdW": 0.929, "HSE06": 1.858}, {"note": "In r²SCAN+rVV10, rev-vdW-DF2, rev-vdW-DF2 with spin–orbit coupling and optB86b-vdW a gap is under 0.15 eV, or closed. So small a gap is rough, since the k-mesh and the smearing can move it by a few hundredths of an eV or more. Its own record lists a doubt.", "r²SCAN+rVV10": 0.86, "HSE06": 1.287}, {"note": "In rev-vdW-DF2 with spin–orbit coupling, r²SCAN+rVV10, rev-vdW-DF2 and optB86b-vdW a gap is under 0.15 eV, or closed. So small a gap is rough, since the k-mesh and the smearing can move it by a few hundredths of an eV or more. Its own record lists a doubt.", "r²SCAN+rVV10": 0.495, "HSE06": 0.804}]}]}